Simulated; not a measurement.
{"formula": "TaCuGa", "space_group": "Amm2", "property": "plasma frequency and Fermi velocity", "method": {"name": "r²SCAN", "program": "The DFT code and BoltzTraP2 26.3.1", "known_error": "In our tests on 28 metals, its plasma frequencies missed the measured ones by 13% in the median and were mostly too high, most of all in the magnets Fe and FeSn, at 1.7 and 2.6 times the measured."}, "notes": ["BoltzTraP2 interpolated the bands from 545 irreducible k-points. The sums over the Fermi surface are at 300 K, without spin–orbit coupling. The plasma frequency is Drude's, unscreened. All electrons are taken to have one mean free path λ, which isn't calculated. Correlations that make electrons heavier are left out."], "structure": {"cell": {"a": 8.004, "b": 5.011, "c": 8.506}, "sites": [["Ta", "4c", 0.1812, 0, 0], ["Ta", "4c", 0.3123, 0, 0.3291], ["Cu", "2a", 0, 0, 0.494], ["Cu", "2b", 0.5, 0, 0.8261], ["Cu", "4d", 0, 0.2379, 0.2532], ["Ga", "4c", 0.2378, 0, 0.6708], ["Ga", "4e", 0.5, 0.2405, 0.0708]], "relaxed_in": "r²SCAN", "starting_structure": "a guess, made by putting other elements into another crystal's structure, and relaxing or resizing it with learned potentials"}, "values": {"plasma_frequency_eV": 2.55, "rms_fermi_velocity_1e5_m_per_s": 3.23, "resistivity_times_mean_free_path_1e-16_ohm_m2": 26.9, "lowest_plasma_frequency_eV": 2.05, "highest_plasma_frequency_eV": 3.31, "resistivity_times_mean_free_path_along_best_axis_1e-16_ohm_m2": 17.7, "resistivity_times_mean_free_path_along_worst_axis_1e-16_ohm_m2": 36.8}, "ground_state": {"method": "r²SCAN", "program": "dft", "energy_above_hull_meV_per_atom": 39, "magnetic_order": "none"}, "notes_on_the_results": {"notes": ["The plasma frequency is 3.31 eV along a, 2.09 along b and 2.05 along c, with a root mean square of 2.55. On their own k-mesh, these sums have 0.34 states per eV and atom at the Fermi level.", "The resistivity times λ is 17.7 × 10⁻¹⁶ Ω m² along a, 35.7 along b and 36.8 along c, with a harmonic mean of 26.9.", "The remaining notes are on the crystal's structure and ground state.", "The crystal lies 39 meV per atom above another structure of this formula, one from our own calculations in space group Cmcm."]}, "run_times": {"this_property": ["r²SCAN single point with band energies, 5 runs (12 atoms, 288 k-points): from 17 s (bands at 93 k-points) to 58 s (bands at 320 k-points) on 16 vCPUs (Intel Xeon), summing to 3.2 min.", "BoltzTraP2, band interpolation and Boltzmann transport, 3 runs (12 atoms, 6 bands): from 3 s (93 irreducible k-points) to 4 s (545 irreducible k-points) on 4 vCPUs (AMD EPYC), summing to 11 s.", "Together these used 53 vCPU-minutes."]}}